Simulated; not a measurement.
{"formula": "Ba5RhAu2", "space_group": "Pbam", "property": "orbital make-up of the electronic states", "method": {"name": "r²SCAN, with Löwdin's projections of the states", "program": "our DFT code", "known_error": "In our tests on 61 crystals, our DFT code and VASP agreed within 0.05 eV on a centre and 1 point on a share nine times in ten, but another choice of orbitals often changes a share by 10 to 60% of itself, and typically moves a centre by 0.1 eV, or by 0.3 for an early metal's d and 0.7 for a metal's p."}, "notes": ["Our DFT code projects the states on free atoms' orbitals, made orthogonal by Löwdin's method, and our own script averages over energy, so counts and shares are approximate.", "A shell's centre is the mean energy of the middle 80% of its filled states, over all its element's atoms, and its marks are the means around their 10% and 90% points. Its count includes its share of the bonds, so a formally empty shell has one too.", "Energies are from the Fermi level, and states are counted down to −12 eV, or −17 for Ba 5p. A shell may have gaps between its marks, so its centre is a mean and needn't be a level. Weight in a distant band can pull a mark far out, and the centre too.", "Densities of states are of both spins, and are converged to about 5%, except beside narrow peaks and in dips. Those at the Fermi level are averaged over about 0.1 eV, so beside a steep edge they take in its tail.", "The rest of the states lies in shells that aren't named, such as most elements' outer s, or in no orbital, as between the atoms. Most metals' empty p shells aren't projected on, so their neighbours' counts and shares take in part of that weight.", "The empty d shell of Ba is projected on for the shares, and not for the counts.", "The d shell of Ba is wide enough to take in part of the neighbours' states, so its weight at the Fermi level can be too high.", "These states are calculated without spin–orbit coupling, which would split Au 5d and Ba 5p."], "structure": {"cell": {"a": 9.233, "b": 13.681, "c": 4.722}, "sites": [["Ba", "2a", 0, 0, 0], ["Ba", "4g", 0.159, 0.3078, 0], ["Ba", "4h", 0.169, 0.5857, 0.5], ["Rh", "2c", 0, 0.5, 0], ["Au", "4h", 0.0465, 0.8278, 0.5]], "relaxed_in": "r²SCAN", "starting_structure": "a guess, made by putting other elements into another crystal's structure, and relaxing or resizing it with learned potentials"}, "values": {"filled_shells": {"Ba 5p": {"electrons_per_atom": 6.0, "centre_eV": -14.23, "lower_mark_eV": -14.7, "upper_mark_eV": -13.9}, "Rh 4d": {"electrons_per_atom": 9.1, "centre_eV": -1.92, "lower_mark_eV": -2.2, "upper_mark_eV": -1.7}, "Au 5d": {"electrons_per_atom": 9.9, "centre_eV": -4.56, "lower_mark_eV": -4.7, "upper_mark_eV": -4.4}}, "states_at_the_fermi_level_per_eV_per_atom": 0.71, "mean_states_per_eV_per_atom_in_ranges_from_the_fermi_level": {"−1.5 to 0 eV": 0.48, "−0.3 to 0 eV": 0.51, "0 to 0.3 eV": 0.76, "0 to 1.5 eV": 1.12}, "shares_at_the_fermi_level_percent": {"Ba 5d": 69, "Rh 4d": 2, "Au 5d": 1, "the rest": 28}, "states_at_the_fermi_level_per_eV_per_atom_of_its_element": {"Ba 5d": 0.79, "Rh 4d": 0.11, "Au 5d": 0.031}}, "ground_state": {"method": "r²SCAN", "program": "our DFT code", "energy_above_hull_meV_per_atom": 0, "magnetic_order": "none"}, "notes_on_the_results": {"notes": ["Within 1.5 eV of the Fermi level the density of states, per eV and atom and averaged over about 0.1 eV, is highest (1.42) at +1.05 eV. Within 1.5 eV of the Fermi level it is lowest (0.19) at −1.10 eV."]}, "run_times": {"this_property": ["Our DFT code, r²SCAN single point with density of states, 2 runs (16 atoms, 96 k-points, 490-point k-mesh for the density of states): 67 to 90 s each on 16 vCPUs (AMD EPYC).", "Of these, the runs added for the analysis of the shells (methods run: r²SCAN) used 24 vCPU-minutes.", "Of these, the runs added for the analysis of the Fermi level (methods run: r²SCAN) used 18 vCPU-minutes.", "A calculation may also rest on runs that weren't added for it."]}}